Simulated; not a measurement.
{"formula": "Sr4IrCl3", "space_group": "P2/c", "property": "Bader charges", "method": {"name": "r²SCAN+rVV10, with Bader's analysis of the density", "program": "our DFT code", "known_error": "In our tests on over 100 crystals, our DFT code's and VASP's mean charges of an element differed by 0.01 e in the median, and by about 0.3 e at most, in perchlorates, where our DFT code's match a calculation with all the electrons."}, "notes": ["Sites are numbered by element in the order of the structure's list, and are given only where an element's atoms differ by 0.05 e or more.", "A Bader charge is not an oxidation state: in a salt it's usually smaller, and in an alloy it also counts how the atoms share the space.", "Our own script averages the atoms' charges, and gives any maximum of the density on a bond between two like atoms of a non-metal or metalloid to those atoms.", "Electrons between the atoms, as in an electride, count as an atom's unless the density has a maximum there.", "The values leave out spin–orbit coupling."], "caution": "The crystal's structure or ground state is in some doubt; see the notes after the results.", "values": {"mean_charges_e": {"Sr": 1.36, "Ir": -2.65, "Cl": -0.93}, "charges_of_unlike_sites_e": {"Sr1": 1.29, "Sr2": 1.43}, "mean_basin_volumes_Å3": {"Sr": 21.7, "Ir": 50.0, "Cl": 34.7}}, "structure": {"cell": {"a": 7.47, "b": 9.131, "c": 7.443, "beta": 108.26}, "sites": [["Sr", "4g", 0.231, 0.1003, 0.4927], ["Sr", "4g", 0.2292, 0.349, 0.9666], ["Ir", "2e", 0, 0.877, 0.25], ["Cl", "2e", 0, 0.3973, 0.25], ["Cl", "2f", 0.5, 0.1648, 0.25], ["Cl", "2f", 0.5, 0.5669, 0.25]], "relaxed_in": "r²SCAN+rVV10", "starting_structure": "a guess, made by putting other elements into a known structure and scaling its cell"}, "ground_state": {"method": "r²SCAN+rVV10", "program": "our DFT code", "energy_above_hull_meV_per_atom": 98, "magnetic_order": "none"}, "notes_on_the_results": {"notes": ["The remaining notes are on the crystal's structure and ground state.", "The crystal's relaxation moved far from the starting structure.", "The ground state's bands, in r²SCAN+rVV10, touch or overlap only slightly, and that functional can close a real gap."]}, "run_times": {"this_property": ["Our DFT code, r²SCAN+rVV10 single point with Bader charges (16 atoms, 192 k-points): 58 s on 16 vCPUs (Intel Xeon)."]}}